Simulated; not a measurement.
{"material": "amorphous Si₅₆La₂₇Al₁₇ oxide", "family": "silicate, aluminate and oxynitride glasses", "design": {"Al": 17, "Mg": 0, "Sr": 0, "La": 27, "Y": 0, "Sc": 0, "Ta": 0, "Ti": 0, "nitrogen": 0}, "nominal_atomic_percent": {"Si": 20.14, "La": 9.71, "Al": 6.12, "O": 64.03}, "method": "One small cell of this glass, which a learned potential quenched from the melt. r²SCAN in the DFT code relaxed the atoms without spin, in a cell whose volume the potential had set, and HSE06 was run on the result. A gap lies between a cell's highest filled and lowest empty levels at Γ, so tail and defect states count. The formation energy is from the elements' crystals and O₂ and N₂ molecules, with no correction. The quench is many orders of magnitude faster than any real melt's, and the glass has no hydrogen or pores, so a deposited film may be denser or lighter. This composition may crystallise or unmix when it is really melted.", "check_against_measurements": "None of these values has been checked against measurements.", "atoms_in_the_cell": {"Al": 5, "La": 7, "O": 50, "Si": 16}, "shows_crystalline_order": false, "formation_energy_ev_per_atom": -3.165, "r2scan_gap_ev": 4.173, "hse06_gap_ev": 5.409, "relaxation": {"converged": true, "steps": 7, "energy_change_ev": -0.111, "largest_force_left_ev_per_angstrom": 0.042}, "structure_from_the_learned_potential": {"cubic_cell_side_angstrom": 10.405, "positions_angstrom": {"Al": [[7.87, 2.773, 7.75], [8.317, 8.259, 7.85], [2.448, 2.247, 1.298], [6.908, 9.569, 0.781], [5.424, 10.367, 3.49]], "La": [[3.843, 2.569, 8.658], [3.387, 6.788, 0.231], [1.809, 9.79, 3.892], [8.555, 0.167, 5.421], [1.873, 9.621, 8.091], [2.789, 6.636, 6.176], [6.844, 3.558, 4.907]], "O": [[1.503, 7.192, 8.294], [5.208, 1.492, 4.356], [0.212, 5.879, 6.545], [4.499, 3.896, 4.083], [6.627, 0.407, 2.135], [9.266, 7.04, 8.576], [4.099, 5.814, 2.172], [1.495, 5.665, 0.573], [8.043, 2.015, 3.678], [7.968, 8.483, 1.627], [7.355, 1.876, 6.361], [1.7, 3.062, 10.314], [9.556, 9.27, 3.789], [6.27, 5.737, 7.934], [7.813, 10.329, 9.93], [9.213, 0.84, 1.648], [1.36, 0.968, 1.857], [4.125, 7.305, 8.235], [9.221, 4.86, 4.538], [9.249, 9.784, 7.822], [6.423, 3.22, 8.624], [5.235, 9.288, 0.431], [9.608, 6.855, 2.822], [2.221, 8.733, 5.926], [8.07, 8.151, 6.103], [8.573, 4.142, 6.866], [2.573, 1.928, 4.854], [7.464, 2.711, 1.147], [4.012, 0.216, 8.744], [0.231, 9.0, 1.564], [0.13, 0.19, 9.896], [6.664, 8.283, 8.376], [3.778, 1.285, 0.61], [0.572, 3.381, 5.861], [4.467, 2.995, 6.429], [0.344, 4.793, 8.836], [2.695, 3.496, 2.421], [4.605, 4.718, 9.708], [7.24, 6.572, 4.211], [7.834, 4.866, 2.446], [9.712, 4.075, 0.734], [7.291, 5.035, 10.304], [0.431, 0.747, 5.497], [1.953, 1.662, 7.441], [2.484, 5.526, 4.268], [3.868, 9.723, 3.205], [2.672, 9.192, 10.389], [6.476, 9.245, 4.402], [5.524, 7.365, 6.068], [9.046, 1.93, 8.652]], "Si": [[6.797, 7.846, 5.145], [0.194, 6.268, 8.183], [0.736, 4.397, 10.379], [3.377, 4.77, 3.141], [9.87, 4.532, 6.003], [5.639, 7.24, 7.746], [4.092, 2.518, 4.947], [0.177, 0.173, 1.123], [9.075, 0.41, 9.1], [8.535, 5.879, 3.472], [3.972, 10.18, 10.332], [8.129, 4.189, 0.989], [1.348, 1.968, 5.994], [9.34, 8.425, 2.441], [6.135, 4.712, 9.201], [7.853, 1.525, 2.171]]}}, "structure_relaxed_by_dft": {"cubic_cell_side_angstrom": 10.405, "positions_angstrom": {"Al": [[7.875, 2.798, 7.743], [8.333, 8.26, 7.869], [2.433, 2.24, 1.288], [6.887, 9.592, 0.754], [5.419, 10.378, 3.521]], "La": [[3.839, 2.54, 8.636], [3.328, 6.77, 0.201], [1.824, 9.723, 3.878], [8.591, 0.172, 5.436], [1.903, 9.591, 8.079], [2.838, 6.567, 6.213], [6.848, 3.547, 4.9]], "O": [[1.55, 7.135, 8.358], [5.207, 1.501, 4.393], [0.26, 5.857, 6.569], [4.516, 3.897, 4.029], [6.628, 0.393, 2.153], [9.29, 7.031, 8.565], [4.061, 5.825, 2.143], [1.44, 5.638, 0.607], [8.04, 1.962, 3.719], [7.943, 8.473, 1.561], [7.341, 1.903, 6.355], [1.673, 3.046, 10.303], [9.466, 9.263, 3.763], [6.288, 5.766, 8.002], [7.792, 0.003, 9.932], [9.216, 0.839, 1.668], [1.383, 0.935, 1.86], [4.146, 7.345, 8.239], [9.263, 4.911, 4.539], [9.248, 9.796, 7.85], [6.431, 3.23, 8.626], [5.22, 9.313, 0.416], [9.615, 6.871, 2.763], [2.251, 8.675, 5.921], [8.094, 8.182, 6.118], [8.561, 4.167, 6.831], [2.586, 1.936, 4.842], [7.443, 2.709, 1.2], [4.011, 0.2, 8.718], [0.212, 9.007, 1.557], [0.118, 0.232, 9.903], [6.685, 8.315, 8.391], [3.763, 1.297, 0.57], [0.537, 3.336, 5.861], [4.442, 3.084, 6.406], [0.318, 4.762, 8.846], [2.653, 3.493, 2.417], [4.568, 4.695, 9.681], [7.286, 6.623, 4.199], [7.839, 4.868, 2.477], [9.68, 4.047, 0.735], [7.255, 5.019, 10.342], [0.477, 0.69, 5.483], [1.966, 1.65, 7.423], [2.499, 5.52, 4.272], [3.873, 9.742, 3.199], [2.664, 9.205, 10.372], [6.469, 9.262, 4.441], [5.578, 7.333, 6.083], [9.074, 1.946, 8.604]], "Si": [[6.828, 7.865, 5.161], [0.219, 6.249, 8.208], [0.711, 4.371, 10.393], [3.357, 4.774, 3.113], [9.892, 4.544, 6.0], [5.662, 7.258, 7.77], [4.09, 2.555, 4.93], [0.181, 0.181, 1.123], [9.078, 0.442, 9.107], [8.565, 5.91, 3.468], [3.957, 10.188, 10.313], [8.105, 4.18, 1.018], [1.36, 1.942, 5.971], [9.306, 8.438, 2.397], [6.108, 4.705, 9.224], [7.853, 1.505, 2.197]]}}, "run_times": ["a learned potential's quench at 7 K/ps in LAMMPS, 4 melts to a run, 4 runs (403 atoms): 3,891 to 4,609 s each on 4 vCPUs (AMD EPYC).", "a learned potential's quench of 6 small cells in LAMMPS (78 atoms): 191 s on 4 vCPUs (AMD EPYC).", "r²SCAN relaxation, 6 runs (78 to 83 atoms): 29 to 55 s each on 16 vCPUs (AMD EPYC, Intel Xeon).", "r²SCAN single point, 6 runs (78 to 83 atoms): 7 to 20 s each on 16 vCPUs (AMD EPYC, Intel Xeon).", "HSE06 single point, 6 runs (78 to 83 atoms): 13 to 32 s each on 16 vCPUs (AMD EPYC, Intel Xeon)."]}